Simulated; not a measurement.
{"property": "capture of carriers at a defect's level", "host": "bixbyite In₂O₃", "formula": "In2O3", "space_group": "Ia-3", "defect": "F on a site of O next to a vacancy of In", "symbol": "F_O–v_In", "level": "(0/-1)", "method": "Every value is calculated by DFT, and not measured, in a plane-wave PAW program. The cell has 160 sites, on r²SCAN's lattice. Each charge's start came from a search of many sites, shapes and spins in r²SCAN and HSE06, on an earlier build. HSE06 relaxed those starts. To find two states that a downhill path joins, one charge's structure is then given the other charge and relaxed. There is no spin–orbit coupling, dispersion term, vibrational entropy or narrowing of the gap by vibrations.", "no_result_in_HSE06": "When the lowest F_O–v_In(0) was given an electron, a carrier stayed spread over the cell as it relaxed. When the lowest F_O–v_In(-1) was given a hole, it relaxed to a state 2.28 eV above the lowest F_O–v_In(0). No two localised states with their level in the gap were obtained. So it has no curves, which doesn't show that the real defect lacks this level.", "run_times": ["HSE06 relaxation and search for lower electronic states in the DFT code, 4 runs (159 atoms): 24 to 58 s each on one H100."]}